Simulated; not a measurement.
{"material": "I-42m Cu₂CdGeTe₄(110) on R-3m Bi₂Se₃(0001)", "family": "junctions of semiconductors and insulators", "design": {"substrate": "Bi2Se3", "film": "Cu2CdGeTe4", "fit": 1}, "method": "One abrupt interface between two stoichiometric slabs in vacuum, at 0 K, with the film strained to the substrate. Indices are on the axes of each space group's standard setting. Each crystal was relaxed beforehand in r²SCAN+rVV10 in VASP. The learned potential PET-MAD ranked its faces and endings, and with D3 chose the arrangement, and but for magnetic metals and some other magnets set the film's thinning and inner displacements and each slab's far face, which DFT holds as they are. r²SCAN+rVV10 in our DFT code (PAW, 480 eV, dipole correction) relaxed up to 6 Å on each side of the interface, and the same atoms of each slab alone, for up to three pairs of endings. The values are those of the pair with the highest work of separation less the cost of its two cuts, which is the potential's less what the bare slabs gain in DFT. Band edges are those of the unstrained bulk crystals in HSE06, plus any spin–orbit shift, lined up by the atoms' potentials in each slab's middle, and followed to the interface along any field there. The spin–orbit shifts of Bi₂Se₃ and Cu₂CdGeTe₄ are HSE06's own, on that build. They're how far the whole zone's edges move, against the mean potential, when the coupling is turned on.", "check_against_measurements": {"summary": "The valence offsets were compared with published measurements on 103 pairs, whatever face was measured, and the conduction offsets on 40, many of them derived from measured gaps. They were 0.91 and 0.93 eV off (root mean square). Half of the valence offsets were within 0.38 eV, but 19 missed by over 1 eV, and the worst by 3.9 eV. Sorted afterwards, those with a face that is said to be made neutral by a partly filled plane, or with a warning of a field, did no better than predicting no change, and those with a gap of over 6 eV were about 1.2 eV off. The work and the dipole are unchecked. About a fifth of the library was added after this comparison: most of its magnets, ordered alloys and semimetals, every crystal of over 24 atoms, and those with Pr, Nd or a noble gas.", "properties": {"valence offset": {"bar": "missed, with a mean error in a change of 0.92 eV, against a bar of 0.35 and 1.76 for predicting no change", "least_change_taken_as_resolved": "0.95 eV"}, "conduction offset": {"bar": "missed, with a mean error in a change of 0.70 eV, against a bar of 0.35 and 1.42 for predicting no change", "least_change_taken_as_resolved": "0.95 eV"}}}, "known_limit": "Our DFT code often warns that a k-mesh, which is shifted off Γ, lacks the crystal's symmetry. For 107 bulk crystals with that warning, the HSE06 gaps were within 0.1 eV of VASP's. Its effect on the slabs is untested.", "warnings": ["Nothing tests how far the two crystals would react in time, or whether this interface could be grown. Other faces, endings or oxygen contents can give very different values."], "caution": "Some of these results are doubtful; see the notes after them.", "substrate": {"formula": "Bi2Se3", "space_group": "R-3m", "lattice_lengths_A": [4.148, 4.148, 29.205], "face": "(0001)", "cells_in_the_ending": 1, "outer_planes_before_relaxing": "Se, Bi at 1.6 Å", "on_the_relaxed_bare_face": "each element's outermost atom lies at a depth of 0.0 Å for Se and 1.5 Å for Bi", "hse06_gap_eV": null, "r2scan_rvv10_gap_without_spin_orbit_coupling_eV": 0.57, "spin_orbit_coupling_included": true, "bare_ionisation_energy_eV": null, "bare_electron_affinity_eV": null}, "film": {"formula": "Cu2CdGeTe4", "space_group": "I-42m", "lattice_lengths_A": [6.153, 6.153, 11.938], "face": "(110)", "cells_in_the_ending": 1, "outer_planes_before_relaxing": "CuTe, CdGeTe₂ at 2.2 Å (the cut goes through a plane of Cu₂Te₂, and leaves it partly filled, with CuTe)", "on_the_relaxed_bare_face": "each element's outermost atom lies at a depth of 0.0 Å for Te, 0.8 Å for Cu, 2.2 Å for Ge and 2.8 Å for Cd", "note": "The lattice lengths are the unstrained crystal's, and the bare levels the strained film's.", "hse06_gap_eV": 0.45, "r2scan_rvv10_gap_without_spin_orbit_coupling_eV": 0.16, "spin_orbit_coupling_included": true, "bare_ionisation_energy_eV": 5.07, "bare_electron_affinity_eV": 4.63}, "fit": "2 cells of Cu₂CdGeTe₄(110) on 7 of Bi₂Se₃(0001), with [1-1-1] along [10-10], in 104.3 Å² and 201 atoms; the film is strained by +4.4% and −3.9% in the plane and +0.5% along its normal", "values": {"valence_offset_eV": null, "conduction_offset_eV": null, "work_of_separation_J_per_m2": 0.27, "shortest_distance_across_A": 2.37, "interface_dipole_eV": null, "alignment": null}, "standard_errors": {"valence_offset_eV": null, "conduction_offset_eV": null, "interface_dipole_eV": null}, "definitions": {"valence_offset_eV": "The film's valence edge less the substrate's.", "conduction_offset_eV": "The film's conduction edge less the substrate's.", "work_of_separation_J_per_m2": "The energy to part the interface into two relaxed slabs, with the film still strained.", "shortest_distance_across_A": "The shortest distance between an atom of the substrate and one of the film.", "interface_dipole_eV": "How far joining raises the film's levels against the substrate's, from where a common vacuum level puts them.", "standard_errors": "Rough allowances for tied endings, a field in a slab, charge in r²SCAN's bands or a semimetal's gap on the k-mesh. They aren't statistical, and leave out the method's own error."}, "search": ["the learned potential PET-MAD, with D3's dispersion, relaxed 32 placings, and has a work of separation of 0.31 J/m² for this one", "Bi₂Se₃ ends, before relaxing and in one cell of its face, in Se, Bi at 1.6 Å", "Cu₂CdGeTe₄ ends, before relaxing and in one cell of its face, in CuTe, CdGeTe₂ at 2.2 Å (the cut goes through a plane of Cu₂Te₂, and leaves it partly filled, with CuTe)"], "other_endings": [], "bonding": "shortest distance across 2.37 Å (Cu–Se, the film's atom first); contacts within 1.17 times their covalent radii and 0.7 Å of both atoms' shortest: Cu–Se 1.9 per nm² at 2.37–2.38 Å", "structure": {"cell_A": [[0.0, 7.184, 0.0], [-14.516, -3.592, 0.0], [0.0, 0.0, 69.12]], "symbols": "Se Bi Se Bi Se Se Bi Se Bi Se Se Bi Se Bi Se Se Bi Se Bi Se Se Bi Se Bi Se Se Bi Se Bi Se Se Bi Se Bi Se Se Bi Se Bi Se Se Bi Se Bi Se Se Bi Se Bi Se Se Bi Se Bi Se Se Bi Se Bi Se Se Bi Se Bi Se Se Bi Se Bi Se Se Bi Se Bi Se Se Bi Se Bi Se Se Bi Se Bi Se Se Bi Se Bi Se Se Bi Se Bi Se Se Bi Se Bi Se Se Bi Se Bi Se Cu Te Cd Ge Te Te Te Cu Cu Te Cd Ge Te Te Te Cu Cu Te Cd Ge Te Te Te Cu Cu Te Cd Ge Te Te Te Cu Cu Te Cd Ge Te Te Te Cu Cu Te Cd Ge Te Te Te Cu Cu Te Cd Ge Te Te Te Cu Cu Te Cd Ge Te Te Te Cu Cu Te Cd Ge Te Te Te Cu Cu Te Cd Ge Te Te Te Cu Cu Te Cd Ge Te Te Te Cu Cu Te Cd Ge Te Te Te Cu", "substrate_atoms": 105, "positions_from_the_learned_potential_A": [[-10.36, 3.6, 7.14], [-10.36, 1.2, 8.68], [-12.44, 2.4, 10.61], [-12.44, 0.0, 12.53], [-10.37, 1.2, 14.09], [-12.44, 2.39, 16.84], [-12.44, 0.0, 18.4], [-10.37, 1.2, 20.33], [-12.44, 2.39, 22.27], [-12.44, 0.0, 23.83], [-10.37, 1.2, 26.57], [-12.44, 2.39, 28.13], [-12.42, 0.01, 30.1], [-10.42, 1.16, 32.01], [-12.55, 2.39, 33.51], [-6.21, 3.6, 7.14], [-6.22, 1.2, 8.68], [-8.29, 2.4, 10.61], [-8.3, 0.0, 12.53], [-6.22, 1.2, 14.09], [-8.3, 2.39, 16.84], [-8.3, 0.0, 18.4], [-6.22, 1.2, 20.33], [-8.3, 2.39, 22.27], [-8.3, 0.0, 23.83], [-6.22, 1.2, 26.57], [-8.3, 2.39, 28.13], [-8.35, -0.02, 30.06], [-6.16, 1.14, 31.9], [-8.14, 2.37, 33.46], [-8.29, 0.01, 7.14], [-8.29, 4.8, 8.68], [-10.36, -1.19, 10.61], [-10.37, 3.59, 12.53], [-8.3, 4.79, 14.09], [-10.37, -1.2, 16.84], [-10.37, 3.59, 18.4], [-8.3, 4.79, 20.33], [-10.37, -1.2, 22.27], [-10.37, 3.59, 23.83], [-8.3, 4.79, 26.57], [-10.37, -1.2, 28.13], [-10.39, 3.59, 30.12], [-8.27, 4.85, 32.0], [-10.35, -1.21, 33.58], [-2.07, 3.6, 7.14], [-2.07, 1.2, 8.68], [-4.14, 2.4, 10.61], [-4.15, 0.0, 12.53], [-2.07, 1.2, 14.09], [-4.15, 2.39, 16.84], [-4.15, 0.0, 18.4], [-2.07, 1.2, 20.33], [-4.15, 2.39, 22.27], [-4.15, 0.0, 23.83], [-2.07, 1.2, 26.57], [-4.15, 2.39, 28.13], [-4.1, -0.04, 30.05], [-2.11, 1.22, 31.99], [-4.21, 2.31, 33.51], [-4.14, 0.01, 7.14], [-4.14, 4.8, 8.68], [-6.22, -1.19, 10.61], [-6.22, 3.59, 12.53], [-4.15, 4.79, 14.09], [-6.22, -1.2, 16.84], [-6.22, 3.59, 18.4], [-4.15, 4.79, 20.33], [-6.22, -1.2, 22.27], [-6.22, 3.59, 23.83], [-4.15, 4.79, 26.57], [-6.22, -1.2, 28.13], [-6.22, 3.6, 30.06], [-4.18, 4.77, 32.0], [-6.21, -1.18, 33.57], [-12.43, 0.01, 7.14], [-12.44, -2.39, 8.68], [-14.51, -1.19, 10.61], [-0.0, 0.0, 12.53], [-12.44, -2.39, 14.09], [-0.0, 2.39, 16.84], [-0.0, 0.0, 18.4], [-12.44, -2.39, 20.33], [-0.0, 2.39, 22.27], [-14.52, -3.59, 23.83], [-12.44, -2.39, 26.57], [-0.0, 2.39, 28.13], [-14.51, -3.58, 30.06], [-12.41, -2.41, 32.01], [-0.02, 2.45, 33.61], [-14.51, -3.59, 7.14], [-14.51, 1.2, 8.68], [-2.07, 5.99, 10.61], [-2.07, 3.59, 12.53], [-14.52, 1.2, 14.09], [-2.07, 5.99, 16.84], [-2.07, 3.59, 18.4], [-0.0, 4.79, 20.33], [-2.07, 5.99, 22.27], [-2.07, 3.59, 23.83], [-0.0, 4.79, 26.57], [-2.07, 5.99, 28.13], [-2.11, 3.59, 30.04], [-0.05, 4.84, 31.94], [-2.08, 6.04, 33.51], [-4.64, -0.75, 61.17], [-6.9, -0.82, 61.98], [-4.41, 2.23, 59.2], [-0.19, 6.92, 59.83], [-2.89, -0.14, 59.6], [-7.03, 2.54, 60.03], [-6.53, -0.82, 57.68], [-0.17, 3.42, 57.67], [-3.99, 6.0, 57.52], [-2.84, 3.7, 57.4], [-0.3, 6.94, 55.36], [-3.91, 2.44, 55.36], [-6.57, 2.47, 55.36], [-3.17, -0.07, 55.36], [-2.88, 3.7, 53.3], [-3.94, 6.04, 53.17], [-0.31, 3.35, 53.18], [-6.5, -0.79, 53.05], [-3.93, 2.45, 50.99], [-0.28, 6.93, 50.99], [-2.94, -0.22, 50.99], [-6.8, 2.62, 50.99], [-6.51, -0.79, 48.93], [-0.31, 3.35, 48.79], [-3.94, 6.04, 48.81], [-2.87, 3.7, 48.67], [-0.3, 6.94, 46.61], [-3.91, 2.44, 46.62], [-6.57, 2.47, 46.61], [-3.17, -0.07, 46.61], [-2.88, 3.7, 44.56], [-3.94, 6.04, 44.42], [-0.31, 3.35, 44.43], [-6.5, -0.79, 44.3], [-3.93, 2.45, 42.24], [-0.28, 6.93, 42.24], [-2.94, -0.22, 42.24], [-6.8, 2.62, 42.24], [-6.48, -0.81, 40.17], [-0.31, 3.35, 40.01], [-3.8, 6.15, 39.92], [-2.87, 3.72, 40.02], [-0.69, 6.58, 38.35], [-3.8, 2.47, 37.92], [-6.53, 2.46, 37.81], [-3.32, -0.12, 37.55], [-2.94, 4.08, 36.11], [-7.97, 2.12, 35.82], [-11.9, -2.55, 61.17], [-14.16, -2.62, 61.98], [-11.67, 0.44, 59.2], [-7.45, 5.13, 59.83], [-10.15, -1.93, 59.6], [-14.29, 0.74, 60.03], [-13.78, -2.61, 57.68], [-7.42, 1.63, 57.67], [-11.25, 4.2, 57.52], [-10.09, 1.9, 57.4], [-7.56, 5.14, 55.36], [-11.17, 0.65, 55.36], [-13.82, 0.67, 55.36], [-10.43, -1.87, 55.36], [-10.13, 1.9, 53.3], [-11.19, 4.24, 53.17], [-7.57, 1.55, 53.18], [-13.76, -2.59, 53.05], [-11.19, 0.65, 50.99], [-7.54, 5.14, 50.99], [-10.2, -2.02, 50.99], [-14.06, 0.82, 50.99], [-13.76, -2.59, 48.93], [-7.56, 1.55, 48.79], [-11.2, 4.24, 48.81], [-10.13, 1.9, 48.67], [-7.56, 5.14, 46.61], [-11.17, 0.65, 46.62], [-13.82, 0.67, 46.61], [-10.43, -1.87, 46.61], [-10.13, 1.9, 44.56], [-11.19, 4.24, 44.42], [-7.57, 1.55, 44.43], [-13.76, -2.59, 44.3], [-11.19, 0.65, 42.24], [-7.54, 5.14, 42.24], [-10.2, -2.02, 42.24], [-14.06, 0.82, 42.24], [-13.75, -2.61, 40.17], [-7.55, 1.55, 40.02], [-11.09, 4.31, 39.96], [-10.11, 1.91, 40.04], [-7.98, 4.84, 38.35], [-11.12, 0.58, 38.02], [-13.83, 0.58, 37.77], [-10.63, -1.99, 37.58], [-10.44, 2.15, 36.14], [-0.59, 3.3, 35.75]], "relaxed_positions_A": [[-10.36, 3.6, 7.14], [-10.36, 1.2, 8.68], [-12.44, 2.4, 10.61], [-12.44, 0.0, 12.53], [-10.37, 1.2, 14.09], [-12.44, 2.39, 16.84], [-12.44, 0.0, 18.4], [-10.37, 1.2, 20.33], [-12.44, 2.39, 22.27], [-12.44, 0.0, 23.83], [-10.37, 1.2, 26.57], [-12.44, 2.39, 28.13], [-12.42, 0.01, 30.1], [-10.4, 1.16, 32.05], [-12.54, 2.37, 33.52], [-6.21, 3.6, 7.14], [-6.22, 1.2, 8.68], [-8.29, 2.4, 10.61], [-8.3, 0.0, 12.53], [-6.22, 1.2, 14.09], [-8.3, 2.39, 16.84], [-8.3, 0.0, 18.4], [-6.22, 1.2, 20.33], [-8.3, 2.39, 22.27], [-8.3, 0.0, 23.83], [-6.22, 1.2, 26.57], [-8.3, 2.39, 28.13], [-8.36, -0.02, 30.05], [-6.15, 1.15, 31.91], [-8.14, 2.37, 33.49], [-8.29, 0.01, 7.14], [-8.29, 4.8, 8.68], [-10.36, -1.19, 10.61], [-10.37, 3.59, 12.53], [-8.3, 4.79, 14.09], [-10.37, -1.2, 16.84], [-10.37, 3.59, 18.4], [-8.3, 4.79, 20.33], [-10.37, -1.2, 22.27], [-10.37, 3.59, 23.83], [-8.3, 4.79, 26.57], [-10.37, -1.2, 28.13], [-10.39, 3.58, 30.11], [-8.26, 4.83, 32.0], [-10.36, -1.24, 33.6], [-2.07, 3.6, 7.14], [-2.07, 1.2, 8.68], [-4.14, 2.4, 10.61], [-4.15, 0.0, 12.53], [-2.07, 1.2, 14.09], [-4.15, 2.39, 16.84], [-4.15, 0.0, 18.4], [-2.07, 1.2, 20.33], [-4.15, 2.39, 22.27], [-4.15, 0.0, 23.83], [-2.07, 1.2, 26.57], [-4.15, 2.39, 28.13], [-4.1, -0.03, 30.04], [-2.09, 1.23, 32.01], [-4.2, 2.33, 33.54], [-4.14, 0.01, 7.14], [-4.14, 4.8, 8.68], [-6.22, -1.19, 10.61], [-6.22, 3.59, 12.53], [-4.15, 4.79, 14.09], [-6.22, -1.2, 16.84], [-6.22, 3.59, 18.4], [-4.15, 4.79, 20.33], [-6.22, -1.2, 22.27], [-6.22, 3.59, 23.83], [-4.15, 4.79, 26.57], [-6.22, -1.2, 28.13], [-6.22, 3.6, 30.06], [-4.16, 4.77, 32.02], [-6.21, -1.19, 33.57], [-12.43, 0.01, 7.14], [-12.44, -2.39, 8.68], [-14.51, -1.19, 10.61], [0.0, 0.0, 12.53], [-12.44, -2.39, 14.09], [0.0, 2.39, 16.84], [0.0, 0.0, 18.4], [-12.44, -2.39, 20.33], [0.0, 2.39, 22.27], [-14.52, -3.59, 23.83], [-12.44, -2.39, 26.57], [0.0, 2.39, 28.13], [-14.51, -3.58, 30.06], [-12.41, -2.41, 32.02], [-0.03, 2.44, 33.64], [-14.51, -3.59, 7.14], [-14.51, 1.2, 8.68], [-2.07, 5.99, 10.61], [-2.07, 3.59, 12.53], [-14.52, 1.2, 14.09], [-2.07, 5.99, 16.84], [-2.07, 3.59, 18.4], [0.0, 4.79, 20.33], [-2.07, 5.99, 22.27], [-2.07, 3.59, 23.83], [0.0, 4.79, 26.57], [-2.07, 5.99, 28.13], [-2.12, 3.58, 30.02], [-0.04, 4.84, 31.95], [-2.08, 6.04, 33.53], [-4.64, -0.76, 61.16], [-6.9, -0.83, 61.98], [-4.41, 2.22, 59.19], [-0.19, 6.91, 59.82], [-2.89, -0.15, 59.59], [-7.03, 2.53, 60.02], [-6.53, -0.82, 57.67], [-0.17, 3.41, 57.66], [-3.99, 5.99, 57.51], [-2.84, 3.69, 57.4], [-0.31, 6.93, 55.35], [-3.91, 2.43, 55.36], [-6.57, 2.46, 55.35], [-3.17, -0.08, 55.36], [-2.88, 3.69, 53.3], [-3.94, 6.03, 53.16], [-0.31, 3.34, 53.18], [-6.5, -0.8, 53.04], [-3.93, 2.44, 50.98], [-0.28, 6.92, 50.98], [-2.94, -0.23, 50.98], [-6.8, 2.61, 50.98], [-6.51, -0.8, 48.92], [-0.31, 3.34, 48.78], [-3.94, 6.03, 48.8], [-2.87, 3.69, 48.67], [-0.31, 6.93, 46.61], [-3.91, 2.43, 46.61], [-6.57, 2.46, 46.61], [-3.17, -0.08, 46.61], [-2.88, 3.69, 44.55], [-3.94, 6.03, 44.41], [-0.31, 3.34, 44.43], [-6.5, -0.8, 44.29], [-3.93, 2.44, 42.23], [-0.28, 6.92, 42.23], [-2.94, -0.23, 42.23], [-6.8, 2.61, 42.23], [-6.48, -0.8, 40.16], [-0.32, 3.35, 40.01], [-3.81, 6.13, 39.92], [-2.88, 3.72, 40.01], [-0.67, 6.58, 38.36], [-3.79, 2.44, 37.93], [-6.52, 2.45, 37.82], [-3.29, -0.14, 37.56], [-2.93, 4.04, 36.11], [-7.99, 2.16, 35.86], [-11.9, -2.56, 61.16], [-14.16, -2.63, 61.98], [-11.67, 0.43, 59.19], [-7.45, 5.12, 59.82], [-10.15, -1.94, 59.59], [-14.29, 0.73, 60.02], [-13.78, -2.62, 57.67], [-7.42, 1.62, 57.66], [-11.25, 4.19, 57.51], [-10.09, 1.89, 57.4], [-7.56, 5.13, 55.35], [-11.17, 0.64, 55.36], [-13.82, 0.67, 55.35], [-10.43, -1.88, 55.36], [-10.13, 1.89, 53.3], [-11.19, 4.23, 53.16], [-7.57, 1.54, 53.18], [-13.76, -2.6, 53.04], [-11.19, 0.64, 50.98], [-7.54, 5.13, 50.98], [-10.2, -2.03, 50.98], [-14.06, 0.81, 50.98], [-13.76, -2.6, 48.92], [-7.56, 1.54, 48.78], [-11.2, 4.23, 48.8], [-10.13, 1.89, 48.67], [-7.56, 5.13, 46.61], [-11.17, 0.64, 46.61], [-13.82, 0.67, 46.61], [-10.43, -1.88, 46.61], [-10.13, 1.89, 44.55], [-11.19, 4.23, 44.41], [-7.57, 1.54, 44.43], [-13.76, -2.6, 44.29], [-11.19, 0.64, 42.23], [-7.54, 5.13, 42.23], [-10.2, -2.03, 42.23], [-14.06, 0.81, 42.23], [-13.75, -2.61, 40.16], [-7.56, 1.55, 40.02], [-11.09, 4.3, 39.95], [-10.12, 1.91, 40.02], [-7.97, 4.83, 38.36], [-11.12, 0.57, 38.03], [-13.81, 0.59, 37.78], [-10.6, -1.99, 37.59], [-10.45, 2.14, 36.14], [-0.56, 3.35, 35.76]], "largest_force_eV_per_A": 0.027}, "notes_on_the_results": {"warnings": ["Over the whole zone, and with spin–orbit coupling, HSE06 leaves Bi₂Se₃ next to no gap, so it has no band edges to line up.", "Cu₂CdGeTe₄'s bare levels, and so the dipole, are those of its partly filled plane, and may be far from a real surface's. So may the line-up, where the crystals hardly bond.", "The comparison with measurements had no search of the whole zone, and took every spin–orbit shift from r²SCAN, so it doesn't test how the edges of Cu₂CdGeTe₄ are found here."], "why_null": "Values of hse06_gap_eV, bare_ionisation_energy_eV, bare_electron_affinity_eV, valence_offset_eV, conduction_offset_eV, alignment and interface_dipole_eV that aren't known to be sound are left out."}, "run_times": ["structure search with the learned potential PET-MAD and D3 (201 atoms): 189 s on 16 vCPUs (Intel Xeon).", "r²SCAN+rVV10 potentials and edges of a bulk crystal in our DFT code, 2 runs (5 to 8 atoms): 7 to 10 s each on 16 vCPUs (AMD EPYC, Intel Xeon).", "HSE06 band edges of a bulk crystal in our DFT code, 2 runs (5 to 8 atoms): 9 to 37 s each on 16 vCPUs (AMD EPYC).", "r²SCAN+rVV10 relaxation of a slab in our DFT code, 3 runs (96 to 201 atoms): 222 to 857 s each on 16 vCPUs (Intel Xeon).", "r²SCAN+rVV10 single point of a slab in our DFT code (201 atoms): 594 s on 60 vCPUs (Intel Xeon).", "r²SCAN+rVV10 single point of a slab in our DFT code, 2 runs (96 to 105 atoms): 140 to 273 s each on 16 vCPUs (Intel Xeon).", "HSE06 band edges of Bi₂Se₃, at listed points and over the zone, in our DFT code (5 atoms): 15 s on 16 vCPUs (AMD EPYC).", "HSE06 band edges of Bi₂Se₃ over the zone, without and with spin–orbit coupling, each started from r²SCAN, in our DFT code (5 atoms): 351 s on 16 vCPUs (Intel Xeon).", "HSE06 band edges of Cu₂CdGeTe₄, at listed points and over the zone, in our DFT code (8 atoms): 32 s on 16 vCPUs (AMD EPYC).", "HSE06 band edges of Cu₂CdGeTe₄ over the zone, without and with spin–orbit coupling, each started from r²SCAN, in our DFT code (8 atoms): 765 s on 16 vCPUs (Intel Xeon)."]}